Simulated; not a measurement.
{"formula": "VNi15In4", "space_group": "P4/mmm", "property": "orbital make-up of the electronic states", "method": {"name": "r²SCAN, with Löwdin's projections of the states", "program": "our DFT code", "known_error": "In our tests on 61 crystals, our DFT code and VASP agreed within 0.05 eV on a centre and 1 point on a share nine times in ten, but another choice of orbitals often changes a share by 10 to 60% of itself, and typically moves a centre by 0.1 eV, or by 0.3 for an early metal's d and 0.7 for a metal's p."}, "notes": ["Our DFT code projects the states on free atoms' orbitals, made orthogonal by Löwdin's method, and our own script averages over energy, so counts and shares are approximate.", "A shell's centre is the mean energy of the middle 80% of its filled states, over all its element's atoms, and its marks are the means around their 10% and 90% points. Its count includes its share of the bonds, so a formally empty shell has one too.", "Energies are from the Fermi level, and states are counted down to −12 eV, or −17 for V 3d, In 5s and In 5p. A shell may have gaps between its marks, so its centre is a mean and needn't be a level. Weight in a distant band can pull a mark far out, and the centre too.", "Densities of states are of both spins, and are converged to about 5%, except beside narrow peaks and in dips. Those at the Fermi level are averaged over about 0.1 eV, so beside a steep edge they take in its tail.", "The rest of the states lies in shells that aren't named, such as most elements' outer s, or in no orbital, as between the atoms. Most metals' empty p shells aren't projected on, so their neighbours' counts and shares take in part of that weight.", "These states are calculated without spin–orbit coupling, which would split In 5p."], "caution": "The crystal's structure or ground state is in some doubt; see the notes after the results.", "structure": {"cell": {"a": 3.663, "c": 18.269}, "sites": [["V", "1a", 0, 0, 0], ["Ni", "1c", 0.5, 0.5, 0], ["Ni", "2e", 0, 0.5, 0.5], ["Ni", "2h", 0.5, 0.5, 0.193], ["Ni", "2h", 0.5, 0.5, 0.3972], ["Ni", "4i", 0, 0.5, 0.0889], ["Ni", "4i", 0, 0.5, 0.2955], ["In", "2g", 0, 0, 0.1935], ["In", "2g", 0, 0, 0.3976]], "relaxed_in": "r²SCAN", "starting_structure": "a guess, made by putting other elements into a known structure and scaling its cell"}, "values": {"filled_shells": {"V 3d": {"electrons_per_atom": 3.9, "centre_eV": -2.74, "lower_mark_eV": -4.5, "upper_mark_eV": -0.8}, "Ni 3d": {"electrons_per_atom": 8.9, "centre_eV": -1.83, "lower_mark_eV": -3.5, "upper_mark_eV": -0.6}, "In 5s": {"electrons_per_atom": 1.3, "centre_eV": -6.71, "lower_mark_eV": -9.2, "upper_mark_eV": -2.2}, "In 5p": {"electrons_per_atom": 2.5, "centre_eV": -4.08, "lower_mark_eV": -7.2, "upper_mark_eV": -1.7}}, "states_at_the_fermi_level_per_eV_per_atom": 0.59, "mean_states_per_eV_per_atom_in_ranges_from_the_fermi_level": {"−1.5 to 0 eV": 2.04, "−0.3 to 0 eV": 0.72, "0 to 0.3 eV": 0.54, "0 to 1.5 eV": 0.6}, "shares_at_the_fermi_level_percent": {"Ni 3d": 84, "In 5p": 4, "V 3d": 3, "In 5s": 3, "the rest": 6}, "states_at_the_fermi_level_per_eV_per_atom_of_its_element": {"V 3d": 0.34, "Ni 3d": 0.65, "In 5s": 0.082, "In 5p": 0.13}}, "ground_state": {"method": "r²SCAN", "program": "our DFT code", "energy_above_hull_meV_per_atom": 45, "magnetic_order": "ferromagnetic", "kind_of_order_is_decided_in_this_method": false}, "notes_on_the_results": {"notes": ["Within 1.5 eV of the Fermi level the density of states, per eV and atom and averaged over about 0.1 eV, is highest (3.12) at −1.20 eV. Within 1.5 eV of the Fermi level it is lowest (0.36) at the upper end of that range.", "The remaining notes are on the crystal's structure and ground state.", "The magnetic order is undecided, since the lowest states are too close to rank with confidence. DFT often gives a metal weak moments that the real one lacks, so this one's may not be real."]}, "run_times": {"this_property": ["Our DFT code, r²SCAN single point with density of states (20 atoms, 300 k-points, 1,296-point k-mesh for the density of states, spin-polarised): 3.7 min on 16 vCPUs (Intel Xeon)."]}}